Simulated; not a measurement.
{"formula": "Ti2Rh3Sn2", "space_group": "R3m", "property": "Bader charges", "method": {"name": "r²SCAN, with Bader's analysis of the density", "program": "our DFT code", "known_error": "In our tests on over 100 crystals, our DFT code's and VASP's mean charges of an element differed by 0.01 e in the median, and by about 0.3 e at most, in perchlorates, where our DFT code's match a calculation with all the electrons."}, "notes": ["Sites are numbered by element in the order of the structure's list, and are given only where an element's atoms differ by 0.05 e or more.", "A Bader charge is not an oxidation state: in a salt it's usually smaller, and in an alloy it also counts how the atoms share the space.", "Our own script averages the atoms' charges, and gives any maximum of the density on a bond between two like atoms of a non-metal or metalloid to those atoms.", "Electrons between the atoms, as in an electride, count as an atom's unless the density has a maximum there.", "The values leave out spin–orbit coupling.", "The remaining notes are on the crystal's structure and ground state.", "The magnetic orders were compared without spin–orbit coupling, which is strong on Rh, and can change which is lowest."], "caution": "The crystal's structure or ground state is in some doubt; see the notes after the results.", "structure": {"cell": {"a": 4.397, "c": 21.418}, "sites": [["Ti", "3a", 0, 0, 0], ["Ti", "3a", 0, 0, 0.4928], ["Rh", "3a", 0, 0, 0.1237], ["Rh", "3a", 0, 0, 0.6192], ["Rh", "3a", 0, 0, 0.8712], ["Sn", "3a", 0, 0, 0.2524], ["Sn", "3a", 0, 0, 0.7425]], "relaxed_in": "r²SCAN", "starting_structure": "a guess, made by putting other elements into another crystal's structure, and relaxing or resizing it with learned potentials"}, "values": {"mean_charges_e": {"Ti": 1.48, "Rh": -1.16, "Sn": 0.27}, "charges_of_unlike_sites_e": {"Rh1": -1.34, "Rh2": -1.28, "Rh3": -0.86, "Sn1": 0.39, "Sn2": 0.14}, "mean_basin_volumes_Å3": {"Ti": 10.5, "Rh": 19.8, "Sn": 19.5}}, "ground_state": {"method": "r²SCAN", "program": "our DFT code", "energy_above_hull_meV_per_atom": 0, "magnetic_order": "ferromagnetic"}, "notes_on_the_results": {"notes": ["The remaining notes are on the crystal's structure and ground state.", "DFT often gives a metal weak moments that the real one lacks, so this one's may not be real."]}, "run_times": {"this_property": ["Our DFT code, r²SCAN single point with Bader charges (7 atoms, 864 k-points, spin-polarised): 90 s on 4 vCPUs (AMD EPYC)."]}}